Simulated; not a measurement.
{"series": "Thermal ALD on NiSi₂(111) with SiH4 and then H2", "what_changes": "the metal's precursor", "about": "These values are gathered from the members' own records, and the series may have further members that aren't given here. A pair of members is compared in the methods that have both. The methods disagree on it if two put it in opposite orders, each by more than any stated margin, and it's otherwise too close to tell if one is within that margin. Signs are counted likewise. A percentage is null where the mean size is within the margin. Agreement between methods doesn't show that they're right.", "quantities": [{"quantity": "the lowest temperature at which the film grows, limited or not, in K", "methods_and_checks": ["Our own mean-field simulations of thermal ALD on one face of the film, every 25 °C from 50 to 650 °C, with rate constants from plane-wave DFT: rev-vdW-DF2's structures and vibrations, and each functional's single points. Doses are 10 Pa of the precursor for 2 s and 100 Pa of each co-reactant for 10 s. optB88-vdW is close kin to rev-vdW-DF2, and RPBE has no dispersion, which can give a molecule a false barrier to landing. The model has only the film's own surface and buries free carbon only where a quantity says so, so it can miss the decomposition that ends a real window. It assumes that by-products never return, so that an uphill cycle can run, that a dose of Si or B limits itself, and that just one layer of a compound film can react in a cycle, and mixes freely. It also assumes that H and a co-reactant's own species don't crowd the precursor's, though in DFT's layers they do. Many windows rest on that, so a note gives rev-vdW-DF2's value with shared crowding where it differs. Each cycle has its own list of steps, whose choice can change a carbon-bearing precursor's growth hundreds of times, and decide whether there is any. A full layer can jam, since a step's products need their whole size in it, which can give a false lack of growth. Growth can be very sensitive to those sizes: making one residue 7% smaller cut one cycle's a hundredfold, and giving fragments that differ only in H their own sizes, in place of one, moved some onsets by over 200 K, in several functionals alike. Growth counts as the film's where it's near its composition, the precursor doesn't go on depositing with its residues, and no one foreign solid stays favoured, with over one atom a nm² of its foreign elements on the face, through all the doses (in unlimited growth, the precursor's) of the last cycle, or of most of the last ones where they swing. One usually is after some dose, so a real film may be impure. Growth doesn't count as self-limited where a longer dose of the precursor, or of a co-reactant with Al or Zn, was found to raise the deposit steeply, to several layers. All four functionals put every checked deposition from a halide, a carbonyl or RuO4 too far uphill, by about half of its enthalpy's mean size, so a lack of growth, or etching, may be false even where they agree. This model missed our pass mark against published processes (70% of each outcome right, and temperatures within 50 K, better than guessing their median and 75% in order). So did an earlier version, whose cases guided its changes. It ran at its own doses, on flat faces, and is fitted to no case, but wasn't built blind to any. Growth counted, self-limited or not, at any temperature that the paper tried, unless one foreign solid stayed favoured. The figures are rev-vdW-DF2's. Its new cases are too few for a pass. Of 6 processes that grew the metal, it grew it in 3, but all of those are just old cases with one more dose. In 6 that grew an oxide or a nitride, it grew no metal, but nothing else either. For 7 precursors, its temperatures of decomposition were a mean 219 K from the published ones (42% of the absolute temperature; +162 K with its sign), or 120 K (23%; +40 K) if their carbon can become graphite, against 85 K for guessing their median. Many of the published ones are only upper bounds, and one is disputed. On the old cases, which are no test of the changes, it grew the metal in 19 of the 24 that did (RPBE in 4, and rev-vdW-DF2 in 2 if every adsorbate crowds every other), and wrongly in 3 of the 11 that didn't. It was off by 78 K (16%; +58 K) in 18 lowest reported temperatures of growth, against 47 K for guessing, and by 267 K (50%; +255 K) in 8 of decomposition, or 126 K (24%; +37 K) with graphite, against 86 K. Temperatures outside 50 to 650 °C count as those ends, and without graphite 9 of the 15 precursors didn't decompose below 650 °C. Most of the processes that grew the metal burn the ligands of Ru, Rh or Ir, and none confirms the model's growth from a chloride, or of a silicide or an aluminide. The model also missed our pass mark on published processes for Co, Cu, Ni, Pt, W and four nitrides, with no silicide or aluminide among them. They were listed beforehand, but the model was then changed after runs on closely related cycles, and a few weren't calculated. In rev-vdW-DF2 it grew the metal in 13 of 15 that did (7 if every adsorbate crowds every other, and 4 in RPBE), though two of those were only a Cu precursor's own decomposition. The count stayed at 13 until more of nitrogen's steps were added, which made it 14, but that came after these results had been seen, so the gain is no test. It grew the metal in just 2 of 12 more that had been set aside as poorer tests. It grew a conducting nitride in 2 of 10 that did, and only from 450 °C. Of 28 that gave an oxide, another nitride or nothing, it wrongly grew the conductor in 11 (4 with that crowding), and nothing in 14. With O₂ or O₃ as the only co-reactant, all 12 processes of Co, Cu, Ni and W really gave oxides, but it gave the metal in 7. It was off by a mean 122 K (23% of the absolute temperature; +89 K with its sign) in 11 lowest reported temperatures of growth, most of all on the nitrides, against 79 K for guessing their median. In 11 temperatures of decomposition, many only bounds and none on Cu or Ni, it was off by 264 K (51%; +264 K), or 135 K (26%; +84 K) with graphite, against 66 K. Those figures count as 650 °C the 2 that didn't grow below that, and the 7 that didn't decompose (1 with graphite)."], "members": [{"member": "Ni(CH2CHCH2)2", "note": "None up to 923 K in rev-vdW-DF2, r²SCAN+rVV10, optB88-vdW and RPBE. Any metal from the precursor by itself grows at this compound face's rates, though it would soon cover the face, so such growth may be false. The precursor's carbon has no sink in the model's main runs, so any that stays shuts the face, and limits the growth by assumption. A lack of deposition by the precursor alone, or a window's upper end, is therefore no sign that it's stable. In the other limit, if its carbon can also become graphite with no barrier, which may be too easy, the precursor alone first goes on depositing at 250 °C in rev-vdW-DF2. Only bare C atoms and chains become graphite, so any other fragments can jam the face, and delay that by over 100 K. At 225 °C in RPBE, where no growth is given, Ni starts to deposit within 200 more cycles, though perhaps not as the pure film. A functional was run so long at one temperature at most, so growth may start late at others too. Near or below the simulated amounts of Ni* and CH2CHCH2*, DFT's layers rebuild the face or react, so their saturation is unsure, and a real face may go on reacting."}, {"member": "Ni(CH2CHCH2)Cp", "note": "None up to 923 K in RPBE. How much of it would form wasn't calculated. Any metal from the precursor by itself grows at this compound face's rates, though it would soon cover the face, so such growth may be false. The precursor's carbon has no sink in the model's main runs, so any that stays shuts the face, and limits the growth by assumption. A lack of deposition by the precursor alone, or a window's upper end, is therefore no sign that it's stable. In the other limit, if its carbon can also become graphite with no barrier, which may be too easy, the precursor alone first goes on depositing at 550 °C in rev-vdW-DF2. Only bare C atoms and chains become graphite, so any other fragments can jam the face, and delay that by over 100 K. At 200 °C in rev-vdW-DF2; 200 °C in r²SCAN+rVV10, where no growth is given, Ni starts to deposit within 200 more cycles, though perhaps not as the pure film. A functional was run so long at one temperature at most, so growth may start late at others too. In rev-vdW-DF2 at 350 °C a dose converts or removes nearly all of the main solid in the one layer within reach, so with a deeper reach it might go on.", "rev-vdW-DF2": 898.0, "optB88-vdW": 898.0}, {"member": "Ni(CO)4", "note": "None up to 923 K in RPBE. Any metal from the precursor by itself grows at this compound face's rates, though it would soon cover the face, so such growth may be false. The precursor's carbon has no sink in the model's main runs, so any that stays shuts the face, and limits the growth by assumption. A lack of deposition by the precursor alone, or a window's upper end, is therefore no sign that it's stable. In the other limit, if its carbon can also become graphite with no barrier, which may be too easy, the precursor alone first goes on depositing at 275 °C in rev-vdW-DF2. Only bare C atoms and chains become graphite, so any other fragments can jam the face, and delay that by over 100 K. Near or below the simulated amounts of Ni*, DFT's layers rebuild the face or react, so their saturation is unsure, and a real face may go on reacting.", "optB88-vdW": 773.0}, {"member": "Ni(EtCp)2", "note": "None up to 923 K in rev-vdW-DF2, r²SCAN+rVV10, optB88-vdW and RPBE. The cycles already deposit from 773 K in r²SCAN+rVV10 (solid SiC), and only the favouring of that solid keeps this from counting. How much of it would form wasn't calculated. Any metal from the precursor by itself grows at this compound face's rates, though it would soon cover the face, so such growth may be false. The precursor's carbon has no sink in the model's main runs, so any that stays shuts the face, and limits the growth by assumption. A lack of deposition by the precursor alone, or a window's upper end, is therefore no sign that it's stable. In the other limit, if its carbon can also become graphite with no barrier, which may be too easy, the precursor alone first goes on depositing at 150 °C in rev-vdW-DF2. Only bare C atoms and chains become graphite, so any other fragments can jam the face, and delay that by over 100 K. Growth counts as self-limited at 500 to 625 °C in r²SCAN+rVV10, though it's unlimited at a lower temperature. Only thresholds tell the two apart, so it may still rise in step with the dose. At 100 °C in optB88-vdW, where no growth is given, Ni starts to deposit within 200 more cycles, though perhaps not as the pure film. A functional was run so long at one temperature at most, so growth may start late at others too. Near or below the simulated amounts of Ni*, DFT's layers rebuild the face or react, so their saturation is unsure, and a real face may go on reacting."}, {"member": "Ni(Me-amd)2", "note": "None up to 923 K in rev-vdW-DF2, r²SCAN+rVV10, optB88-vdW and RPBE. The cycles already deposit from 673 K in r²SCAN+rVV10 (solid C), and only the favouring of that solid keeps this from counting. How much of it would form wasn't calculated. Any metal from the precursor by itself grows at this compound face's rates, though it would soon cover the face, so such growth may be false. As the precursor lands, a ligand already lets go of much of its hold on the metal, so its binding includes that, and its first barriers aren't those of the whole molecule. Whether a search finds such a form is partly chance, and can make similar precursors' binding differ by over 2 eV. The precursor's carbon has no sink in the model's main runs, so any that stays shuts the face, and limits the growth by assumption. A lack of deposition by the precursor alone, or a window's upper end, is therefore no sign that it's stable. In the other limit, if its carbon can also become graphite with no barrier, which may be too easy, the precursor alone first goes on depositing at 325 °C in rev-vdW-DF2. Only bare C atoms and chains become graphite, so any other fragments can jam the face, and delay that by over 100 K. In rev-vdW-DF2 at 400 °C a dose converts or removes nearly all of the main solid in the one layer within reach, so with a deeper reach it might go on. Near or below the simulated amounts of Ni*, DFT's layers rebuild the face or react, so their saturation is unsure, and a real face may go on reacting."}, {"member": "Ni(PF3)4", "note": "None up to 923 K in rev-vdW-DF2, r²SCAN+rVV10, optB88-vdW and RPBE."}, {"member": "Ni(acac)2", "note": "None up to 923 K in rev-vdW-DF2, r²SCAN+rVV10, optB88-vdW and RPBE. The cycles already deposit from 798 K in rev-vdW-DF2 (solid SiO2) and 798 K in r²SCAN+rVV10 (solid SiO2), and only the favouring of that solid keeps this from counting. How much of it would form wasn't calculated. The precursor's carbon has no sink in the model's main runs, so any that stays shuts the face, and limits the growth by assumption. A lack of deposition by the precursor alone, or a window's upper end, is therefore no sign that it's stable. In the other limit, if its carbon can also become graphite with no barrier, which may be too easy, the precursor alone still stops up to 650 °C in rev-vdW-DF2. Other residues, or fragments that don't reach bare C, can still shut the face, so that is no sign of stability either. Near or below the simulated amounts of O*, DFT's layers rebuild the face or react, so their saturation is unsure, and a real face may go on reacting."}, {"member": "Ni(dmap)2", "note": "None up to 923 K in rev-vdW-DF2, r²SCAN+rVV10, optB88-vdW and RPBE. The cycles already deposit from 748 K in rev-vdW-DF2 (solid SiO2), 748 K in r²SCAN+rVV10 (solid SiO2) and 823 K in optB88-vdW (solid SiO2), and only the favouring of that solid keeps this from counting. How much of it would form wasn't calculated. Any metal from the precursor by itself grows at this compound face's rates, though it would soon cover the face, so such growth may be false. The precursor's carbon has no sink in the model's main runs, so any that stays shuts the face, and limits the growth by assumption. A lack of deposition by the precursor alone, or a window's upper end, is therefore no sign that it's stable. In the other limit, if its carbon can also become graphite with no barrier, which may be too easy, the precursor alone still stops up to 650 °C in rev-vdW-DF2. Other residues, or fragments that don't reach bare C, can still shut the face, so that is no sign of stability either. At 225 °C in optB88-vdW the cycles don't settle, but swing, and their mean is given. Such swings need the model's uniform layer, and may not be real. Near or below the simulated amounts of O*, DFT's layers rebuild the face or react, so their saturation is unsure, and a real face may go on reacting."}, {"member": "Ni(iPr-amd)2", "note": "None up to 923 K in rev-vdW-DF2, r²SCAN+rVV10, optB88-vdW and RPBE. How much of it would form wasn't calculated. Any metal from the precursor by itself grows at this compound face's rates, though it would soon cover the face, so such growth may be false. As the precursor lands, a ligand already lets go of much of its hold on the metal, so its binding includes that, and its first barriers aren't those of the whole molecule. Whether a search finds such a form is partly chance, and can make similar precursors' binding differ by over 2 eV. The precursor's carbon has no sink in the model's main runs, so any that stays shuts the face, and limits the growth by assumption. A lack of deposition by the precursor alone, or a window's upper end, is therefore no sign that it's stable. Only bare C atoms and chains become graphite, so any other fragments can jam the face, and delay that by over 100 K."}, {"member": "Ni(iPr-dad)2", "note": "None up to 923 K in r²SCAN+rVV10, optB88-vdW and RPBE. With shared crowding, none. How much of it would form wasn't calculated. Any metal from the precursor by itself grows at this compound face's rates, though it would soon cover the face, so such growth may be false. The precursor's carbon has no sink in the model's main runs, so any that stays shuts the face, and limits the growth by assumption. A lack of deposition by the precursor alone, or a window's upper end, is therefore no sign that it's stable. In the other limit, if its carbon can also become graphite with no barrier, which may be too easy, the precursor alone first goes on depositing at 400 °C in rev-vdW-DF2. Only bare C atoms and chains become graphite, so any other fragments can jam the face, and delay that by over 100 K.", "rev-vdW-DF2": 898.0}, {"member": "Ni(tmeda)Cl2", "note": "None up to 923 K in RPBE. With shared crowding, 823 K. Any metal from the precursor by itself grows at this compound face's rates, though it would soon cover the face, so such growth may be false. The precursor's carbon has no sink in the model's main runs, so any that stays shuts the face, and limits the growth by assumption. A lack of deposition by the precursor alone, or a window's upper end, is therefore no sign that it's stable. In the other limit, if its carbon can also become graphite with no barrier, which may be too easy, the precursor alone first goes on depositing at 575 °C in rev-vdW-DF2. Only bare C atoms and chains become graphite, so any other fragments can jam the face, and delay that by over 100 K. Each functional takes free Ni(tmeda)Cl2 at its own lowest spin, with 0 unpaired electrons in rev-vdW-DF2, but 2 in r²SCAN+rVV10 and 2 in RPBE. On the face they all began from rev-vdW-DF2's spin, so one that favours another may bind it too weakly, by up to several tenths of an eV. Near or below the simulated amounts of Ni* and Cl*, DFT's layers rebuild the face or react, so their saturation is unsure, and a real face may go on reacting.", "rev-vdW-DF2": 773.0, "optB88-vdW": 848.0}, {"member": "NiCl2", "note": "None up to 923 K in RPBE. With shared crowding, none. For this halide the functionals may err downhill. rev-vdW-DF2's enthalpy of NiCl2(g) → Ni(s) + Cl2(g) at 25 °C is 0.29 eV, 63% under CCSD(T)'s 0.78 (which uses the metal's measured sublimation), and optB88-vdW's is near it. So their growth, above all by the precursor alone, may be false or begin too cold. Any metal from the precursor by itself grows at this compound face's rates, though it would soon cover the face, so such growth may be false. In rev-vdW-DF2 NiCl2's dose is over 10,000 times its vapour pressure at 50 to 275 °C, so it would probably just condense there. The model doesn't let it, so any growth there may be false. In rev-vdW-DF2 at 325 to 400 °C a dose converts or removes nearly all of the main solid in the one layer within reach, so with a deeper reach it might go on. Near or below the simulated amounts of Ni* and Cl*, DFT's layers rebuild the face or react, so their saturation is unsure, and a real face may go on reacting.", "rev-vdW-DF2": 848.0, "r²SCAN+rVV10": 673.0, "optB88-vdW": 873.0}, {"member": "NiCp(NO)", "note": "None up to 923 K in rev-vdW-DF2, r²SCAN+rVV10, optB88-vdW and RPBE. The cycles already deposit from 748 K in rev-vdW-DF2 (solid SiO2), 723 K in r²SCAN+rVV10 (solid SiO2) and 873 K in optB88-vdW (solid SiO2), and only the favouring of that solid keeps this from counting. How much of it would form wasn't calculated. Any metal from the precursor by itself grows at this compound face's rates, though it would soon cover the face, so such growth may be false. The precursor's carbon has no sink in the model's main runs, so any that stays shuts the face, and limits the growth by assumption. A lack of deposition by the precursor alone, or a window's upper end, is therefore no sign that it's stable. In the other limit, if its carbon can also become graphite with no barrier, which may be too easy, the precursor alone still stops up to 650 °C in rev-vdW-DF2. Other residues, or fragments that don't reach bare C, can still shut the face, so that is no sign of stability either. At 350 °C in r²SCAN+rVV10 the cycles don't settle, but swing, and their mean is given. Such swings need the model's uniform layer, and may not be real. Near or below the simulated amounts of N* and O*, DFT's layers rebuild the face or react, so their saturation is unsure, and a real face may go on reacting."}, {"member": "NiCp2", "note": "None up to 923 K in RPBE. With shared crowding, none. How much of it would form wasn't calculated. Any metal from the precursor by itself grows at this compound face's rates, though it would soon cover the face, so such growth may be false. The precursor's carbon has no sink in the model's main runs, so any that stays shuts the face, and limits the growth by assumption. A lack of deposition by the precursor alone, or a window's upper end, is therefore no sign that it's stable. In the other limit, if its carbon can also become graphite with no barrier, which may be too easy, the precursor alone first goes on depositing at 625 °C in rev-vdW-DF2. Only bare C atoms and chains become graphite, so any other fragments can jam the face, and delay that by over 100 K. In rev-vdW-DF2 at 400 °C a dose converts or removes nearly all of the main solid in the one layer within reach, so with a deeper reach it might go on.", "rev-vdW-DF2": 898.0, "optB88-vdW": 898.0}]}, {"quantity": "the lowest temperature at which the precursor by itself goes on depositing its metal, or a carbide, nitride, oxide or phosphide of it, in K", "methods_and_checks": ["Our own mean-field simulations of thermal ALD on one face of the film, every 25 °C from 50 to 650 °C, with rate constants from plane-wave DFT: rev-vdW-DF2's structures and vibrations, and each functional's single points. Doses are 10 Pa of the precursor for 2 s and 100 Pa of each co-reactant for 10 s. optB88-vdW is close kin to rev-vdW-DF2, and RPBE has no dispersion, which can give a molecule a false barrier to landing. The model has only the film's own surface and buries free carbon only where a quantity says so, so it can miss the decomposition that ends a real window. It assumes that by-products never return, so that an uphill cycle can run, that a dose of Si or B limits itself, and that just one layer of a compound film can react in a cycle, and mixes freely. It also assumes that H and a co-reactant's own species don't crowd the precursor's, though in DFT's layers they do. Many windows rest on that, so a note gives rev-vdW-DF2's value with shared crowding where it differs. Each cycle has its own list of steps, whose choice can change a carbon-bearing precursor's growth hundreds of times, and decide whether there is any. A full layer can jam, since a step's products need their whole size in it, which can give a false lack of growth. Growth can be very sensitive to those sizes: making one residue 7% smaller cut one cycle's a hundredfold, and giving fragments that differ only in H their own sizes, in place of one, moved some onsets by over 200 K, in several functionals alike. Growth counts as the film's where it's near its composition, the precursor doesn't go on depositing with its residues, and no one foreign solid stays favoured, with over one atom a nm² of its foreign elements on the face, through all the doses (in unlimited growth, the precursor's) of the last cycle, or of most of the last ones where they swing. One usually is after some dose, so a real film may be impure. Growth doesn't count as self-limited where a longer dose of the precursor, or of a co-reactant with Al or Zn, was found to raise the deposit steeply, to several layers. All four functionals put every checked deposition from a halide, a carbonyl or RuO4 too far uphill, by about half of its enthalpy's mean size, so a lack of growth, or etching, may be false even where they agree. This model missed our pass mark against published processes (70% of each outcome right, and temperatures within 50 K, better than guessing their median and 75% in order). So did an earlier version, whose cases guided its changes. It ran at its own doses, on flat faces, and is fitted to no case, but wasn't built blind to any. Growth counted, self-limited or not, at any temperature that the paper tried, unless one foreign solid stayed favoured. The figures are rev-vdW-DF2's. Its new cases are too few for a pass. Of 6 processes that grew the metal, it grew it in 3, but all of those are just old cases with one more dose. In 6 that grew an oxide or a nitride, it grew no metal, but nothing else either. For 7 precursors, its temperatures of decomposition were a mean 219 K from the published ones (42% of the absolute temperature; +162 K with its sign), or 120 K (23%; +40 K) if their carbon can become graphite, against 85 K for guessing their median. Many of the published ones are only upper bounds, and one is disputed. On the old cases, which are no test of the changes, it grew the metal in 19 of the 24 that did (RPBE in 4, and rev-vdW-DF2 in 2 if every adsorbate crowds every other), and wrongly in 3 of the 11 that didn't. It was off by 78 K (16%; +58 K) in 18 lowest reported temperatures of growth, against 47 K for guessing, and by 267 K (50%; +255 K) in 8 of decomposition, or 126 K (24%; +37 K) with graphite, against 86 K. Temperatures outside 50 to 650 °C count as those ends, and without graphite 9 of the 15 precursors didn't decompose below 650 °C. Most of the processes that grew the metal burn the ligands of Ru, Rh or Ir, and none confirms the model's growth from a chloride, or of a silicide or an aluminide. The model also missed our pass mark on published processes for Co, Cu, Ni, Pt, W and four nitrides, with no silicide or aluminide among them. They were listed beforehand, but the model was then changed after runs on closely related cycles, and a few weren't calculated. In rev-vdW-DF2 it grew the metal in 13 of 15 that did (7 if every adsorbate crowds every other, and 4 in RPBE), though two of those were only a Cu precursor's own decomposition. The count stayed at 13 until more of nitrogen's steps were added, which made it 14, but that came after these results had been seen, so the gain is no test. It grew the metal in just 2 of 12 more that had been set aside as poorer tests. It grew a conducting nitride in 2 of 10 that did, and only from 450 °C. Of 28 that gave an oxide, another nitride or nothing, it wrongly grew the conductor in 11 (4 with that crowding), and nothing in 14. With O₂ or O₃ as the only co-reactant, all 12 processes of Co, Cu, Ni and W really gave oxides, but it gave the metal in 7. It was off by a mean 122 K (23% of the absolute temperature; +89 K with its sign) in 11 lowest reported temperatures of growth, most of all on the nitrides, against 79 K for guessing their median. In 11 temperatures of decomposition, many only bounds and none on Cu or Ni, it was off by 264 K (51%; +264 K), or 135 K (26%; +84 K) with graphite, against 66 K. Those figures count as 650 °C the 2 that didn't grow below that, and the 7 that didn't decompose (1 with graphite)."], "members": [{"member": "Ni(CH2CHCH2)2", "note": "Any metal from the precursor by itself grows at this compound face's rates, though it would soon cover the face, so such growth may be false. The precursor's carbon has no sink in the model's main runs, so any that stays shuts the face, and limits the growth by assumption. A lack of deposition by the precursor alone, or a window's upper end, is therefore no sign that it's stable. In the other limit, if its carbon can also become graphite with no barrier, which may be too easy, the precursor alone first goes on depositing at 250 °C in rev-vdW-DF2. Only bare C atoms and chains become graphite, so any other fragments can jam the face, and delay that by over 100 K. Near or below the simulated amounts of Ni* and CH2CHCH2*, DFT's layers rebuild the face or react, so their saturation is unsure, and a real face may go on reacting.", "rev-vdW-DF2": 523.0, "r²SCAN+rVV10": 523.0, "optB88-vdW": 523.0, "RPBE": 498.0}, {"member": "Ni(CH2CHCH2)Cp", "note": "No temperature can be given in RPBE. With shared crowding, 823 K. Any metal from the precursor by itself grows at this compound face's rates, though it would soon cover the face, so such growth may be false. The precursor's carbon has no sink in the model's main runs, so any that stays shuts the face, and limits the growth by assumption. A lack of deposition by the precursor alone, or a window's upper end, is therefore no sign that it's stable. In the other limit, if its carbon can also become graphite with no barrier, which may be too easy, the precursor alone first goes on depositing at 550 °C in rev-vdW-DF2. Only bare C atoms and chains become graphite, so any other fragments can jam the face, and delay that by over 100 K.", "rev-vdW-DF2": 873.0, "r²SCAN+rVV10": 898.0, "optB88-vdW": 873.0}, {"member": "Ni(CO)4", "note": "No temperature can be given in RPBE. With shared crowding, none. Any metal from the precursor by itself grows at this compound face's rates, though it would soon cover the face, so such growth may be false. The precursor's carbon has no sink in the model's main runs, so any that stays shuts the face, and limits the growth by assumption. A lack of deposition by the precursor alone, or a window's upper end, is therefore no sign that it's stable. In the other limit, if its carbon can also become graphite with no barrier, which may be too easy, the precursor alone first goes on depositing at 275 °C in rev-vdW-DF2. Only bare C atoms and chains become graphite, so any other fragments can jam the face, and delay that by over 100 K. Near or below the simulated amounts of Ni*, DFT's layers rebuild the face or react, so their saturation is unsure, and a real face may go on reacting.", "optB88-vdW": 498.0}, {"member": "Ni(EtCp)2", "note": "No temperature can be given in RPBE. With shared crowding, none. Any metal from the precursor by itself grows at this compound face's rates, though it would soon cover the face, so such growth may be false. The precursor's carbon has no sink in the model's main runs, so any that stays shuts the face, and limits the growth by assumption. A lack of deposition by the precursor alone, or a window's upper end, is therefore no sign that it's stable. In the other limit, if its carbon can also become graphite with no barrier, which may be too easy, the precursor alone first goes on depositing at 150 °C in rev-vdW-DF2. Only bare C atoms and chains become graphite, so any other fragments can jam the face, and delay that by over 100 K. Near or below the simulated amounts of Ni*, DFT's layers rebuild the face or react, so their saturation is unsure, and a real face may go on reacting.", "rev-vdW-DF2": 423.0, "optB88-vdW": 398.0}, {"member": "Ni(Me-amd)2", "note": "With shared crowding, 748 K. Any metal from the precursor by itself grows at this compound face's rates, though it would soon cover the face, so such growth may be false. As the precursor lands, a ligand already lets go of much of its hold on the metal, so its binding includes that, and its first barriers aren't those of the whole molecule. Whether a search finds such a form is partly chance, and can make similar precursors' binding differ by over 2 eV. The precursor's carbon has no sink in the model's main runs, so any that stays shuts the face, and limits the growth by assumption. A lack of deposition by the precursor alone, or a window's upper end, is therefore no sign that it's stable. In the other limit, if its carbon can also become graphite with no barrier, which may be too easy, the precursor alone first goes on depositing at 325 °C in rev-vdW-DF2. Only bare C atoms and chains become graphite, so any other fragments can jam the face, and delay that by over 100 K. Near or below the simulated amounts of Ni*, DFT's layers rebuild the face or react, so their saturation is unsure, and a real face may go on reacting.", "RPBE": 673.0}, {"member": "Ni(PF3)4", "note": "None up to 923 K in rev-vdW-DF2, r²SCAN+rVV10, optB88-vdW and RPBE."}, {"member": "Ni(acac)2", "note": "No temperature can be given in rev-vdW-DF2, r²SCAN+rVV10, optB88-vdW and RPBE. The precursor's carbon has no sink in the model's main runs, so any that stays shuts the face, and limits the growth by assumption. A lack of deposition by the precursor alone, or a window's upper end, is therefore no sign that it's stable. In the other limit, if its carbon can also become graphite with no barrier, which may be too easy, the precursor alone still stops up to 650 °C in rev-vdW-DF2. Other residues, or fragments that don't reach bare C, can still shut the face, so that is no sign of stability either. Near or below the simulated amounts of O*, DFT's layers rebuild the face or react, so their saturation is unsure, and a real face may go on reacting."}, {"member": "Ni(dmap)2", "note": "No temperature can be given in RPBE. With shared crowding, none. Any metal from the precursor by itself grows at this compound face's rates, though it would soon cover the face, so such growth may be false. The precursor's carbon has no sink in the model's main runs, so any that stays shuts the face, and limits the growth by assumption. A lack of deposition by the precursor alone, or a window's upper end, is therefore no sign that it's stable. In the other limit, if its carbon can also become graphite with no barrier, which may be too easy, the precursor alone still stops up to 650 °C in rev-vdW-DF2. Other residues, or fragments that don't reach bare C, can still shut the face, so that is no sign of stability either. Near or below the simulated amounts of O*, DFT's layers rebuild the face or react, so their saturation is unsure, and a real face may go on reacting.", "rev-vdW-DF2": 823.0, "r²SCAN+rVV10": 898.0, "optB88-vdW": 848.0}, {"member": "Ni(iPr-amd)2", "note": "No temperature can be given in RPBE. With shared crowding, 773 K. Any metal from the precursor by itself grows at this compound face's rates, though it would soon cover the face, so such growth may be false. As the precursor lands, a ligand already lets go of much of its hold on the metal, so its binding includes that, and its first barriers aren't those of the whole molecule. Whether a search finds such a form is partly chance, and can make similar precursors' binding differ by over 2 eV. The precursor's carbon has no sink in the model's main runs, so any that stays shuts the face, and limits the growth by assumption. A lack of deposition by the precursor alone, or a window's upper end, is therefore no sign that it's stable. Only bare C atoms and chains become graphite, so any other fragments can jam the face, and delay that by over 100 K.", "r²SCAN+rVV10": 673.0}, {"member": "Ni(iPr-dad)2", "note": "No temperature can be given in RPBE. With shared crowding, 723 K. Any metal from the precursor by itself grows at this compound face's rates, though it would soon cover the face, so such growth may be false. The precursor's carbon has no sink in the model's main runs, so any that stays shuts the face, and limits the growth by assumption. A lack of deposition by the precursor alone, or a window's upper end, is therefore no sign that it's stable. In the other limit, if its carbon can also become graphite with no barrier, which may be too easy, the precursor alone first goes on depositing at 400 °C in rev-vdW-DF2. Only bare C atoms and chains become graphite, so any other fragments can jam the face, and delay that by over 100 K.", "rev-vdW-DF2": 673.0, "optB88-vdW": 673.0}, {"member": "Ni(tmeda)Cl2", "note": "With shared crowding, 898 K. Any metal from the precursor by itself grows at this compound face's rates, though it would soon cover the face, so such growth may be false. The precursor's carbon has no sink in the model's main runs, so any that stays shuts the face, and limits the growth by assumption. A lack of deposition by the precursor alone, or a window's upper end, is therefore no sign that it's stable. In the other limit, if its carbon can also become graphite with no barrier, which may be too easy, the precursor alone first goes on depositing at 575 °C in rev-vdW-DF2. Only bare C atoms and chains become graphite, so any other fragments can jam the face, and delay that by over 100 K. Each functional takes free Ni(tmeda)Cl2 at its own lowest spin, with 0 unpaired electrons in rev-vdW-DF2, but 2 in r²SCAN+rVV10 and 2 in RPBE. On the face they all began from rev-vdW-DF2's spin, so one that favours another may bind it too weakly, by up to several tenths of an eV. Near or below the simulated amounts of Ni* and Cl*, DFT's layers rebuild the face or react, so their saturation is unsure, and a real face may go on reacting.", "rev-vdW-DF2": 848.0, "r²SCAN+rVV10": 848.0, "optB88-vdW": 848.0, "RPBE": 723.0}, {"member": "NiCl2", "note": "For this halide the functionals may err downhill. rev-vdW-DF2's enthalpy of NiCl2(g) → Ni(s) + Cl2(g) at 25 °C is 0.29 eV, 63% under CCSD(T)'s 0.78 (which uses the metal's measured sublimation), and optB88-vdW's is near it. So their growth, above all by the precursor alone, may be false or begin too cold. Any metal from the precursor by itself grows at this compound face's rates, though it would soon cover the face, so such growth may be false. In rev-vdW-DF2 NiCl2's dose is over 10,000 times its vapour pressure at 50 to 275 °C, so it would probably just condense there. The model doesn't let it, so any growth there may be false. Near or below the simulated amounts of Ni* and Cl*, DFT's layers rebuild the face or react, so their saturation is unsure, and a real face may go on reacting.", "r²SCAN+rVV10": 923.0, "RPBE": 898.0}, {"member": "NiCp(NO)", "note": "No temperature can be given in r²SCAN+rVV10, optB88-vdW and RPBE. Any metal from the precursor by itself grows at this compound face's rates, though it would soon cover the face, so such growth may be false. The precursor's carbon has no sink in the model's main runs, so any that stays shuts the face, and limits the growth by assumption. A lack of deposition by the precursor alone, or a window's upper end, is therefore no sign that it's stable. In the other limit, if its carbon can also become graphite with no barrier, which may be too easy, the precursor alone still stops up to 650 °C in rev-vdW-DF2. Other residues, or fragments that don't reach bare C, can still shut the face, so that is no sign of stability either. Near or below the simulated amounts of N* and O*, DFT's layers rebuild the face or react, so their saturation is unsure, and a real face may go on reacting.", "rev-vdW-DF2": 923.0}, {"member": "NiCp2", "note": "No temperature can be given in r²SCAN+rVV10 and RPBE. Any metal from the precursor by itself grows at this compound face's rates, though it would soon cover the face, so such growth may be false. The precursor's carbon has no sink in the model's main runs, so any that stays shuts the face, and limits the growth by assumption. A lack of deposition by the precursor alone, or a window's upper end, is therefore no sign that it's stable. In the other limit, if its carbon can also become graphite with no barrier, which may be too easy, the precursor alone first goes on depositing at 625 °C in rev-vdW-DF2. Only bare C atoms and chains become graphite, so any other fragments can jam the face, and delay that by over 100 K.", "rev-vdW-DF2": 923.0, "optB88-vdW": 898.0}]}, {"quantity": "the lowest temperature at which one dose of the precursor by itself leaves a C atom a nm² in broken ligands, in K", "methods_and_checks": ["Our own mean-field simulations of thermal ALD on one face of the film, every 25 °C from 50 to 650 °C, with rate constants from plane-wave DFT: rev-vdW-DF2's structures and vibrations, and each functional's single points. Doses are 10 Pa of the precursor for 2 s and 100 Pa of each co-reactant for 10 s. optB88-vdW is close kin to rev-vdW-DF2, and RPBE has no dispersion, which can give a molecule a false barrier to landing. The model has only the film's own surface and buries free carbon only where a quantity says so, so it can miss the decomposition that ends a real window. It assumes that by-products never return, so that an uphill cycle can run, that a dose of Si or B limits itself, and that just one layer of a compound film can react in a cycle, and mixes freely. It also assumes that H and a co-reactant's own species don't crowd the precursor's, though in DFT's layers they do. Many windows rest on that, so a note gives rev-vdW-DF2's value with shared crowding where it differs. Each cycle has its own list of steps, whose choice can change a carbon-bearing precursor's growth hundreds of times, and decide whether there is any. A full layer can jam, since a step's products need their whole size in it, which can give a false lack of growth. Growth can be very sensitive to those sizes: making one residue 7% smaller cut one cycle's a hundredfold, and giving fragments that differ only in H their own sizes, in place of one, moved some onsets by over 200 K, in several functionals alike. Growth counts as the film's where it's near its composition, the precursor doesn't go on depositing with its residues, and no one foreign solid stays favoured, with over one atom a nm² of its foreign elements on the face, through all the doses (in unlimited growth, the precursor's) of the last cycle, or of most of the last ones where they swing. One usually is after some dose, so a real film may be impure. Growth doesn't count as self-limited where a longer dose of the precursor, or of a co-reactant with Al or Zn, was found to raise the deposit steeply, to several layers. All four functionals put every checked deposition from a halide, a carbonyl or RuO4 too far uphill, by about half of its enthalpy's mean size, so a lack of growth, or etching, may be false even where they agree. This model missed our pass mark against published processes (70% of each outcome right, and temperatures within 50 K, better than guessing their median and 75% in order). So did an earlier version, whose cases guided its changes. It ran at its own doses, on flat faces, and is fitted to no case, but wasn't built blind to any. Growth counted, self-limited or not, at any temperature that the paper tried, unless one foreign solid stayed favoured. The figures are rev-vdW-DF2's. Its new cases are too few for a pass. Of 6 processes that grew the metal, it grew it in 3, but all of those are just old cases with one more dose. In 6 that grew an oxide or a nitride, it grew no metal, but nothing else either. For 7 precursors, its temperatures of decomposition were a mean 219 K from the published ones (42% of the absolute temperature; +162 K with its sign), or 120 K (23%; +40 K) if their carbon can become graphite, against 85 K for guessing their median. Many of the published ones are only upper bounds, and one is disputed. On the old cases, which are no test of the changes, it grew the metal in 19 of the 24 that did (RPBE in 4, and rev-vdW-DF2 in 2 if every adsorbate crowds every other), and wrongly in 3 of the 11 that didn't. It was off by 78 K (16%; +58 K) in 18 lowest reported temperatures of growth, against 47 K for guessing, and by 267 K (50%; +255 K) in 8 of decomposition, or 126 K (24%; +37 K) with graphite, against 86 K. Temperatures outside 50 to 650 °C count as those ends, and without graphite 9 of the 15 precursors didn't decompose below 650 °C. Most of the processes that grew the metal burn the ligands of Ru, Rh or Ir, and none confirms the model's growth from a chloride, or of a silicide or an aluminide. The model also missed our pass mark on published processes for Co, Cu, Ni, Pt, W and four nitrides, with no silicide or aluminide among them. They were listed beforehand, but the model was then changed after runs on closely related cycles, and a few weren't calculated. In rev-vdW-DF2 it grew the metal in 13 of 15 that did (7 if every adsorbate crowds every other, and 4 in RPBE), though two of those were only a Cu precursor's own decomposition. The count stayed at 13 until more of nitrogen's steps were added, which made it 14, but that came after these results had been seen, so the gain is no test. It grew the metal in just 2 of 12 more that had been set aside as poorer tests. It grew a conducting nitride in 2 of 10 that did, and only from 450 °C. Of 28 that gave an oxide, another nitride or nothing, it wrongly grew the conductor in 11 (4 with that crowding), and nothing in 14. With O₂ or O₃ as the only co-reactant, all 12 processes of Co, Cu, Ni and W really gave oxides, but it gave the metal in 7. It was off by a mean 122 K (23% of the absolute temperature; +89 K with its sign) in 11 lowest reported temperatures of growth, most of all on the nitrides, against 79 K for guessing their median. In 11 temperatures of decomposition, many only bounds and none on Cu or Ni, it was off by 264 K (51%; +264 K), or 135 K (26%; +84 K) with graphite, against 66 K. Those figures count as 650 °C the 2 that didn't grow below that, and the 7 that didn't decompose (1 with graphite)."], "members": [{"member": "Ni(CH2CHCH2)2", "note": "Perhaps lower in rev-vdW-DF2, r²SCAN+rVV10, optB88-vdW and RPBE. With shared crowding, 473 K. Any metal from the precursor by itself grows at this compound face's rates, though it would soon cover the face, so such growth may be false. The precursor's carbon has no sink in the model's main runs, so any that stays shuts the face, and limits the growth by assumption. A lack of deposition by the precursor alone, or a window's upper end, is therefore no sign that it's stable. In the other limit, if its carbon can also become graphite with no barrier, which may be too easy, the precursor alone first goes on depositing at 250 °C in rev-vdW-DF2. Only bare C atoms and chains become graphite, so any other fragments can jam the face, and delay that by over 100 K. Near or below the simulated amounts of Ni* and CH2CHCH2*, DFT's layers rebuild the face or react, so their saturation is unsure, and a real face may go on reacting.", "rev-vdW-DF2": 323.0, "r²SCAN+rVV10": 323.0, "optB88-vdW": 323.0, "RPBE": 323.0}, {"member": "Ni(CH2CHCH2)Cp", "note": "Perhaps lower in rev-vdW-DF2, r²SCAN+rVV10, optB88-vdW and RPBE. With shared crowding, 448 K. Any metal from the precursor by itself grows at this compound face's rates, though it would soon cover the face, so such growth may be false. The precursor's carbon has no sink in the model's main runs, so any that stays shuts the face, and limits the growth by assumption. A lack of deposition by the precursor alone, or a window's upper end, is therefore no sign that it's stable. In the other limit, if its carbon can also become graphite with no barrier, which may be too easy, the precursor alone first goes on depositing at 550 °C in rev-vdW-DF2. Only bare C atoms and chains become graphite, so any other fragments can jam the face, and delay that by over 100 K.", "rev-vdW-DF2": 323.0, "r²SCAN+rVV10": 323.0, "optB88-vdW": 323.0, "RPBE": 323.0}, {"member": "Ni(CO)4", "note": "None up to 923 K in rev-vdW-DF2, r²SCAN+rVV10, optB88-vdW and RPBE. Any metal from the precursor by itself grows at this compound face's rates, though it would soon cover the face, so such growth may be false. The precursor's carbon has no sink in the model's main runs, so any that stays shuts the face, and limits the growth by assumption. A lack of deposition by the precursor alone, or a window's upper end, is therefore no sign that it's stable. In the other limit, if its carbon can also become graphite with no barrier, which may be too easy, the precursor alone first goes on depositing at 275 °C in rev-vdW-DF2. Only bare C atoms and chains become graphite, so any other fragments can jam the face, and delay that by over 100 K. Near or below the simulated amounts of Ni*, DFT's layers rebuild the face or react, so their saturation is unsure, and a real face may go on reacting."}, {"member": "Ni(EtCp)2", "note": "None up to 923 K in RPBE. Perhaps lower in rev-vdW-DF2, r²SCAN+rVV10 and optB88-vdW. Any metal from the precursor by itself grows at this compound face's rates, though it would soon cover the face, so such growth may be false. The precursor's carbon has no sink in the model's main runs, so any that stays shuts the face, and limits the growth by assumption. A lack of deposition by the precursor alone, or a window's upper end, is therefore no sign that it's stable. In the other limit, if its carbon can also become graphite with no barrier, which may be too easy, the precursor alone first goes on depositing at 150 °C in rev-vdW-DF2. Only bare C atoms and chains become graphite, so any other fragments can jam the face, and delay that by over 100 K. Near or below the simulated amounts of Ni*, DFT's layers rebuild the face or react, so their saturation is unsure, and a real face may go on reacting.", "rev-vdW-DF2": 323.0, "r²SCAN+rVV10": 323.0, "optB88-vdW": 323.0}, {"member": "Ni(Me-amd)2", "note": "Perhaps lower in rev-vdW-DF2, r²SCAN+rVV10, optB88-vdW and RPBE. With shared crowding, 398 K. Any metal from the precursor by itself grows at this compound face's rates, though it would soon cover the face, so such growth may be false. As the precursor lands, a ligand already lets go of much of its hold on the metal, so its binding includes that, and its first barriers aren't those of the whole molecule. Whether a search finds such a form is partly chance, and can make similar precursors' binding differ by over 2 eV. The precursor's carbon has no sink in the model's main runs, so any that stays shuts the face, and limits the growth by assumption. A lack of deposition by the precursor alone, or a window's upper end, is therefore no sign that it's stable. In the other limit, if its carbon can also become graphite with no barrier, which may be too easy, the precursor alone first goes on depositing at 325 °C in rev-vdW-DF2. Only bare C atoms and chains become graphite, so any other fragments can jam the face, and delay that by over 100 K. Near or below the simulated amounts of Ni*, DFT's layers rebuild the face or react, so their saturation is unsure, and a real face may go on reacting.", "rev-vdW-DF2": 323.0, "r²SCAN+rVV10": 323.0, "optB88-vdW": 323.0, "RPBE": 323.0}, {"member": "Ni(acac)2", "note": "None up to 923 K in RPBE. Perhaps lower in rev-vdW-DF2, r²SCAN+rVV10 and optB88-vdW. The precursor's carbon has no sink in the model's main runs, so any that stays shuts the face, and limits the growth by assumption. A lack of deposition by the precursor alone, or a window's upper end, is therefore no sign that it's stable. In the other limit, if its carbon can also become graphite with no barrier, which may be too easy, the precursor alone still stops up to 650 °C in rev-vdW-DF2. Other residues, or fragments that don't reach bare C, can still shut the face, so that is no sign of stability either. Near or below the simulated amounts of O*, DFT's layers rebuild the face or react, so their saturation is unsure, and a real face may go on reacting.", "rev-vdW-DF2": 323.0, "r²SCAN+rVV10": 323.0, "optB88-vdW": 323.0}, {"member": "Ni(dmap)2", "note": "None up to 923 K in RPBE. Perhaps lower in rev-vdW-DF2, r²SCAN+rVV10 and optB88-vdW. With shared crowding, 473 K. Any metal from the precursor by itself grows at this compound face's rates, though it would soon cover the face, so such growth may be false. The precursor's carbon has no sink in the model's main runs, so any that stays shuts the face, and limits the growth by assumption. A lack of deposition by the precursor alone, or a window's upper end, is therefore no sign that it's stable. In the other limit, if its carbon can also become graphite with no barrier, which may be too easy, the precursor alone still stops up to 650 °C in rev-vdW-DF2. Other residues, or fragments that don't reach bare C, can still shut the face, so that is no sign of stability either. Near or below the simulated amounts of O*, DFT's layers rebuild the face or react, so their saturation is unsure, and a real face may go on reacting.", "rev-vdW-DF2": 323.0, "r²SCAN+rVV10": 323.0, "optB88-vdW": 323.0}, {"member": "Ni(iPr-amd)2", "note": "None up to 923 K in RPBE. Any metal from the precursor by itself grows at this compound face's rates, though it would soon cover the face, so such growth may be false. As the precursor lands, a ligand already lets go of much of its hold on the metal, so its binding includes that, and its first barriers aren't those of the whole molecule. Whether a search finds such a form is partly chance, and can make similar precursors' binding differ by over 2 eV. The precursor's carbon has no sink in the model's main runs, so any that stays shuts the face, and limits the growth by assumption. A lack of deposition by the precursor alone, or a window's upper end, is therefore no sign that it's stable. Only bare C atoms and chains become graphite, so any other fragments can jam the face, and delay that by over 100 K."}, {"member": "Ni(iPr-dad)2", "note": "None up to 923 K in RPBE. With shared crowding, 448 K. Any metal from the precursor by itself grows at this compound face's rates, though it would soon cover the face, so such growth may be false. The precursor's carbon has no sink in the model's main runs, so any that stays shuts the face, and limits the growth by assumption. A lack of deposition by the precursor alone, or a window's upper end, is therefore no sign that it's stable. In the other limit, if its carbon can also become graphite with no barrier, which may be too easy, the precursor alone first goes on depositing at 400 °C in rev-vdW-DF2. Only bare C atoms and chains become graphite, so any other fragments can jam the face, and delay that by over 100 K.", "rev-vdW-DF2": 373.0, "r²SCAN+rVV10": 373.0, "optB88-vdW": 398.0}, {"member": "Ni(tmeda)Cl2", "note": "None up to 923 K in rev-vdW-DF2, r²SCAN+rVV10 and optB88-vdW. Any metal from the precursor by itself grows at this compound face's rates, though it would soon cover the face, so such growth may be false. The precursor's carbon has no sink in the model's main runs, so any that stays shuts the face, and limits the growth by assumption. A lack of deposition by the precursor alone, or a window's upper end, is therefore no sign that it's stable. In the other limit, if its carbon can also become graphite with no barrier, which may be too easy, the precursor alone first goes on depositing at 575 °C in rev-vdW-DF2. Only bare C atoms and chains become graphite, so any other fragments can jam the face, and delay that by over 100 K. Each functional takes free Ni(tmeda)Cl2 at its own lowest spin, with 0 unpaired electrons in rev-vdW-DF2, but 2 in r²SCAN+rVV10 and 2 in RPBE. On the face they all began from rev-vdW-DF2's spin, so one that favours another may bind it too weakly, by up to several tenths of an eV. Near or below the simulated amounts of Ni* and Cl*, DFT's layers rebuild the face or react, so their saturation is unsure, and a real face may go on reacting.", "RPBE": 923.0}, {"member": "NiCp(NO)", "note": "Perhaps lower in rev-vdW-DF2, r²SCAN+rVV10 and optB88-vdW. With shared crowding, 498 K. Any metal from the precursor by itself grows at this compound face's rates, though it would soon cover the face, so such growth may be false. The precursor's carbon has no sink in the model's main runs, so any that stays shuts the face, and limits the growth by assumption. A lack of deposition by the precursor alone, or a window's upper end, is therefore no sign that it's stable. In the other limit, if its carbon can also become graphite with no barrier, which may be too easy, the precursor alone still stops up to 650 °C in rev-vdW-DF2. Other residues, or fragments that don't reach bare C, can still shut the face, so that is no sign of stability either. Near or below the simulated amounts of N* and O*, DFT's layers rebuild the face or react, so their saturation is unsure, and a real face may go on reacting.", "rev-vdW-DF2": 323.0, "r²SCAN+rVV10": 323.0, "optB88-vdW": 323.0}, {"member": "NiCp2", "note": "None up to 923 K in RPBE. Perhaps lower in rev-vdW-DF2 and optB88-vdW. With shared crowding, 473 K. Any metal from the precursor by itself grows at this compound face's rates, though it would soon cover the face, so such growth may be false. The precursor's carbon has no sink in the model's main runs, so any that stays shuts the face, and limits the growth by assumption. A lack of deposition by the precursor alone, or a window's upper end, is therefore no sign that it's stable. In the other limit, if its carbon can also become graphite with no barrier, which may be too easy, the precursor alone first goes on depositing at 625 °C in rev-vdW-DF2. Only bare C atoms and chains become graphite, so any other fragments can jam the face, and delay that by over 100 K.", "rev-vdW-DF2": 323.0, "r²SCAN+rVV10": 348.0, "optB88-vdW": 323.0}]}, {"quantity": "the lowest temperature at which the precursor by itself goes on depositing if its carbon can also become graphite with no barrier, in K", "methods_and_checks": ["Our own mean-field simulations of thermal ALD on one face of the film, every 25 °C from 50 to 650 °C, with rate constants from plane-wave DFT: rev-vdW-DF2's structures and vibrations, and each functional's single points. Doses are 10 Pa of the precursor for 2 s and 100 Pa of each co-reactant for 10 s. optB88-vdW is close kin to rev-vdW-DF2, and RPBE has no dispersion, which can give a molecule a false barrier to landing. The model has only the film's own surface and buries free carbon only where a quantity says so, so it can miss the decomposition that ends a real window. It assumes that by-products never return, so that an uphill cycle can run, that a dose of Si or B limits itself, and that just one layer of a compound film can react in a cycle, and mixes freely. It also assumes that H and a co-reactant's own species don't crowd the precursor's, though in DFT's layers they do. Many windows rest on that, so a note gives rev-vdW-DF2's value with shared crowding where it differs. Each cycle has its own list of steps, whose choice can change a carbon-bearing precursor's growth hundreds of times, and decide whether there is any. A full layer can jam, since a step's products need their whole size in it, which can give a false lack of growth. Growth can be very sensitive to those sizes: making one residue 7% smaller cut one cycle's a hundredfold, and giving fragments that differ only in H their own sizes, in place of one, moved some onsets by over 200 K, in several functionals alike. Growth counts as the film's where it's near its composition, the precursor doesn't go on depositing with its residues, and no one foreign solid stays favoured, with over one atom a nm² of its foreign elements on the face, through all the doses (in unlimited growth, the precursor's) of the last cycle, or of most of the last ones where they swing. One usually is after some dose, so a real film may be impure. Growth doesn't count as self-limited where a longer dose of the precursor, or of a co-reactant with Al or Zn, was found to raise the deposit steeply, to several layers. All four functionals put every checked deposition from a halide, a carbonyl or RuO4 too far uphill, by about half of its enthalpy's mean size, so a lack of growth, or etching, may be false even where they agree. This model missed our pass mark against published processes (70% of each outcome right, and temperatures within 50 K, better than guessing their median and 75% in order). So did an earlier version, whose cases guided its changes. It ran at its own doses, on flat faces, and is fitted to no case, but wasn't built blind to any. Growth counted, self-limited or not, at any temperature that the paper tried, unless one foreign solid stayed favoured. The figures are rev-vdW-DF2's. Its new cases are too few for a pass. Of 6 processes that grew the metal, it grew it in 3, but all of those are just old cases with one more dose. In 6 that grew an oxide or a nitride, it grew no metal, but nothing else either. For 7 precursors, its temperatures of decomposition were a mean 219 K from the published ones (42% of the absolute temperature; +162 K with its sign), or 120 K (23%; +40 K) if their carbon can become graphite, against 85 K for guessing their median. Many of the published ones are only upper bounds, and one is disputed. On the old cases, which are no test of the changes, it grew the metal in 19 of the 24 that did (RPBE in 4, and rev-vdW-DF2 in 2 if every adsorbate crowds every other), and wrongly in 3 of the 11 that didn't. It was off by 78 K (16%; +58 K) in 18 lowest reported temperatures of growth, against 47 K for guessing, and by 267 K (50%; +255 K) in 8 of decomposition, or 126 K (24%; +37 K) with graphite, against 86 K. Temperatures outside 50 to 650 °C count as those ends, and without graphite 9 of the 15 precursors didn't decompose below 650 °C. Most of the processes that grew the metal burn the ligands of Ru, Rh or Ir, and none confirms the model's growth from a chloride, or of a silicide or an aluminide. The model also missed our pass mark on published processes for Co, Cu, Ni, Pt, W and four nitrides, with no silicide or aluminide among them. They were listed beforehand, but the model was then changed after runs on closely related cycles, and a few weren't calculated. In rev-vdW-DF2 it grew the metal in 13 of 15 that did (7 if every adsorbate crowds every other, and 4 in RPBE), though two of those were only a Cu precursor's own decomposition. The count stayed at 13 until more of nitrogen's steps were added, which made it 14, but that came after these results had been seen, so the gain is no test. It grew the metal in just 2 of 12 more that had been set aside as poorer tests. It grew a conducting nitride in 2 of 10 that did, and only from 450 °C. Of 28 that gave an oxide, another nitride or nothing, it wrongly grew the conductor in 11 (4 with that crowding), and nothing in 14. With O₂ or O₃ as the only co-reactant, all 12 processes of Co, Cu, Ni and W really gave oxides, but it gave the metal in 7. It was off by a mean 122 K (23% of the absolute temperature; +89 K with its sign) in 11 lowest reported temperatures of growth, most of all on the nitrides, against 79 K for guessing their median. In 11 temperatures of decomposition, many only bounds and none on Cu or Ni, it was off by 264 K (51%; +264 K), or 135 K (26%; +84 K) with graphite, against 66 K. Those figures count as 650 °C the 2 that didn't grow below that, and the 7 that didn't decompose (1 with graphite)."], "members": [{"member": "Ni(CH2CHCH2)2", "note": "Any metal from the precursor by itself grows at this compound face's rates, though it would soon cover the face, so such growth may be false. The precursor's carbon has no sink in the model's main runs, so any that stays shuts the face, and limits the growth by assumption. A lack of deposition by the precursor alone, or a window's upper end, is therefore no sign that it's stable. In the other limit, if its carbon can also become graphite with no barrier, which may be too easy, the precursor alone first goes on depositing at 250 °C in rev-vdW-DF2. Only bare C atoms and chains become graphite, so any other fragments can jam the face, and delay that by over 100 K. Near or below the simulated amounts of Ni* and CH2CHCH2*, DFT's layers rebuild the face or react, so their saturation is unsure, and a real face may go on reacting.", "rev-vdW-DF2": 523.0, "r²SCAN+rVV10": 523.0, "optB88-vdW": 523.0, "RPBE": 498.0}, {"member": "Ni(CH2CHCH2)Cp", "note": "No temperature can be given in RPBE. Any metal from the precursor by itself grows at this compound face's rates, though it would soon cover the face, so such growth may be false. The precursor's carbon has no sink in the model's main runs, so any that stays shuts the face, and limits the growth by assumption. A lack of deposition by the precursor alone, or a window's upper end, is therefore no sign that it's stable. In the other limit, if its carbon can also become graphite with no barrier, which may be too easy, the precursor alone first goes on depositing at 550 °C in rev-vdW-DF2. Only bare C atoms and chains become graphite, so any other fragments can jam the face, and delay that by over 100 K.", "rev-vdW-DF2": 823.0, "r²SCAN+rVV10": 873.0, "optB88-vdW": 848.0}, {"member": "Ni(CO)4", "note": "No temperature can be given in RPBE. With shared crowding, none. Any metal from the precursor by itself grows at this compound face's rates, though it would soon cover the face, so such growth may be false. The precursor's carbon has no sink in the model's main runs, so any that stays shuts the face, and limits the growth by assumption. A lack of deposition by the precursor alone, or a window's upper end, is therefore no sign that it's stable. In the other limit, if its carbon can also become graphite with no barrier, which may be too easy, the precursor alone first goes on depositing at 275 °C in rev-vdW-DF2. Only bare C atoms and chains become graphite, so any other fragments can jam the face, and delay that by over 100 K. Near or below the simulated amounts of Ni*, DFT's layers rebuild the face or react, so their saturation is unsure, and a real face may go on reacting.", "optB88-vdW": 498.0}, {"member": "Ni(EtCp)2", "note": "No temperature can be given in RPBE. With shared crowding, none. Any metal from the precursor by itself grows at this compound face's rates, though it would soon cover the face, so such growth may be false. The precursor's carbon has no sink in the model's main runs, so any that stays shuts the face, and limits the growth by assumption. A lack of deposition by the precursor alone, or a window's upper end, is therefore no sign that it's stable. In the other limit, if its carbon can also become graphite with no barrier, which may be too easy, the precursor alone first goes on depositing at 150 °C in rev-vdW-DF2. Only bare C atoms and chains become graphite, so any other fragments can jam the face, and delay that by over 100 K. Near or below the simulated amounts of Ni*, DFT's layers rebuild the face or react, so their saturation is unsure, and a real face may go on reacting.", "rev-vdW-DF2": 423.0, "optB88-vdW": 398.0}, {"member": "Ni(Me-amd)2", "note": "With shared crowding, 748 K. Any metal from the precursor by itself grows at this compound face's rates, though it would soon cover the face, so such growth may be false. As the precursor lands, a ligand already lets go of much of its hold on the metal, so its binding includes that, and its first barriers aren't those of the whole molecule. Whether a search finds such a form is partly chance, and can make similar precursors' binding differ by over 2 eV. The precursor's carbon has no sink in the model's main runs, so any that stays shuts the face, and limits the growth by assumption. A lack of deposition by the precursor alone, or a window's upper end, is therefore no sign that it's stable. In the other limit, if its carbon can also become graphite with no barrier, which may be too easy, the precursor alone first goes on depositing at 325 °C in rev-vdW-DF2. Only bare C atoms and chains become graphite, so any other fragments can jam the face, and delay that by over 100 K. Near or below the simulated amounts of Ni*, DFT's layers rebuild the face or react, so their saturation is unsure, and a real face may go on reacting.", "RPBE": 673.0}, {"member": "Ni(acac)2", "note": "No temperature can be given in rev-vdW-DF2, r²SCAN+rVV10, optB88-vdW and RPBE. The precursor's carbon has no sink in the model's main runs, so any that stays shuts the face, and limits the growth by assumption. A lack of deposition by the precursor alone, or a window's upper end, is therefore no sign that it's stable. In the other limit, if its carbon can also become graphite with no barrier, which may be too easy, the precursor alone still stops up to 650 °C in rev-vdW-DF2. Other residues, or fragments that don't reach bare C, can still shut the face, so that is no sign of stability either. Near or below the simulated amounts of O*, DFT's layers rebuild the face or react, so their saturation is unsure, and a real face may go on reacting."}, {"member": "Ni(dmap)2", "note": "No temperature can be given in rev-vdW-DF2, r²SCAN+rVV10, optB88-vdW and RPBE. Any metal from the precursor by itself grows at this compound face's rates, though it would soon cover the face, so such growth may be false. The precursor's carbon has no sink in the model's main runs, so any that stays shuts the face, and limits the growth by assumption. A lack of deposition by the precursor alone, or a window's upper end, is therefore no sign that it's stable. In the other limit, if its carbon can also become graphite with no barrier, which may be too easy, the precursor alone still stops up to 650 °C in rev-vdW-DF2. Other residues, or fragments that don't reach bare C, can still shut the face, so that is no sign of stability either. Near or below the simulated amounts of O*, DFT's layers rebuild the face or react, so their saturation is unsure, and a real face may go on reacting."}, {"member": "Ni(iPr-amd)2", "note": "No temperature can be given in RPBE. With shared crowding, none. Any metal from the precursor by itself grows at this compound face's rates, though it would soon cover the face, so such growth may be false. As the precursor lands, a ligand already lets go of much of its hold on the metal, so its binding includes that, and its first barriers aren't those of the whole molecule. Whether a search finds such a form is partly chance, and can make similar precursors' binding differ by over 2 eV. The precursor's carbon has no sink in the model's main runs, so any that stays shuts the face, and limits the growth by assumption. A lack of deposition by the precursor alone, or a window's upper end, is therefore no sign that it's stable. Only bare C atoms and chains become graphite, so any other fragments can jam the face, and delay that by over 100 K.", "r²SCAN+rVV10": 673.0}, {"member": "Ni(iPr-dad)2", "note": "No temperature can be given in RPBE. With shared crowding, none. Any metal from the precursor by itself grows at this compound face's rates, though it would soon cover the face, so such growth may be false. The precursor's carbon has no sink in the model's main runs, so any that stays shuts the face, and limits the growth by assumption. A lack of deposition by the precursor alone, or a window's upper end, is therefore no sign that it's stable. In the other limit, if its carbon can also become graphite with no barrier, which may be too easy, the precursor alone first goes on depositing at 400 °C in rev-vdW-DF2. Only bare C atoms and chains become graphite, so any other fragments can jam the face, and delay that by over 100 K.", "rev-vdW-DF2": 673.0}, {"member": "Ni(tmeda)Cl2", "note": "With shared crowding, 898 K. Any metal from the precursor by itself grows at this compound face's rates, though it would soon cover the face, so such growth may be false. The precursor's carbon has no sink in the model's main runs, so any that stays shuts the face, and limits the growth by assumption. A lack of deposition by the precursor alone, or a window's upper end, is therefore no sign that it's stable. In the other limit, if its carbon can also become graphite with no barrier, which may be too easy, the precursor alone first goes on depositing at 575 °C in rev-vdW-DF2. Only bare C atoms and chains become graphite, so any other fragments can jam the face, and delay that by over 100 K. Each functional takes free Ni(tmeda)Cl2 at its own lowest spin, with 0 unpaired electrons in rev-vdW-DF2, but 2 in r²SCAN+rVV10 and 2 in RPBE. On the face they all began from rev-vdW-DF2's spin, so one that favours another may bind it too weakly, by up to several tenths of an eV. Near or below the simulated amounts of Ni* and Cl*, DFT's layers rebuild the face or react, so their saturation is unsure, and a real face may go on reacting.", "rev-vdW-DF2": 848.0, "r²SCAN+rVV10": 848.0, "optB88-vdW": 848.0, "RPBE": 723.0}, {"member": "NiCp(NO)", "note": "No temperature can be given in rev-vdW-DF2, optB88-vdW and RPBE. With shared crowding, 898 K. Any metal from the precursor by itself grows at this compound face's rates, though it would soon cover the face, so such growth may be false. The precursor's carbon has no sink in the model's main runs, so any that stays shuts the face, and limits the growth by assumption. A lack of deposition by the precursor alone, or a window's upper end, is therefore no sign that it's stable. In the other limit, if its carbon can also become graphite with no barrier, which may be too easy, the precursor alone still stops up to 650 °C in rev-vdW-DF2. Other residues, or fragments that don't reach bare C, can still shut the face, so that is no sign of stability either. Near or below the simulated amounts of N* and O*, DFT's layers rebuild the face or react, so their saturation is unsure, and a real face may go on reacting.", "r²SCAN+rVV10": 923.0}, {"member": "NiCp2", "note": "No temperature can be given in r²SCAN+rVV10 and RPBE. With shared crowding, none. Any metal from the precursor by itself grows at this compound face's rates, though it would soon cover the face, so such growth may be false. The precursor's carbon has no sink in the model's main runs, so any that stays shuts the face, and limits the growth by assumption. A lack of deposition by the precursor alone, or a window's upper end, is therefore no sign that it's stable. In the other limit, if its carbon can also become graphite with no barrier, which may be too easy, the precursor alone first goes on depositing at 625 °C in rev-vdW-DF2. Only bare C atoms and chains become graphite, so any other fragments can jam the face, and delay that by over 100 K.", "rev-vdW-DF2": 898.0, "optB88-vdW": 898.0}]}, {"quantity": "the width of the film's window of self-limited growth up to 400 °C, in K (25 for each temperature in it)", "methods_and_checks": ["Our own mean-field simulations of thermal ALD on one face of the film, every 25 °C from 50 to 650 °C, with rate constants from plane-wave DFT: rev-vdW-DF2's structures and vibrations, and each functional's single points. Doses are 10 Pa of the precursor for 2 s and 100 Pa of each co-reactant for 10 s. optB88-vdW is close kin to rev-vdW-DF2, and RPBE has no dispersion, which can give a molecule a false barrier to landing. The model has only the film's own surface and buries free carbon only where a quantity says so, so it can miss the decomposition that ends a real window. It assumes that by-products never return, so that an uphill cycle can run, that a dose of Si or B limits itself, and that just one layer of a compound film can react in a cycle, and mixes freely. It also assumes that H and a co-reactant's own species don't crowd the precursor's, though in DFT's layers they do. Many windows rest on that, so a note gives rev-vdW-DF2's value with shared crowding where it differs. Each cycle has its own list of steps, whose choice can change a carbon-bearing precursor's growth hundreds of times, and decide whether there is any. A full layer can jam, since a step's products need their whole size in it, which can give a false lack of growth. Growth can be very sensitive to those sizes: making one residue 7% smaller cut one cycle's a hundredfold, and giving fragments that differ only in H their own sizes, in place of one, moved some onsets by over 200 K, in several functionals alike. Growth counts as the film's where it's near its composition, the precursor doesn't go on depositing with its residues, and no one foreign solid stays favoured, with over one atom a nm² of its foreign elements on the face, through all the doses (in unlimited growth, the precursor's) of the last cycle, or of most of the last ones where they swing. One usually is after some dose, so a real film may be impure. Growth doesn't count as self-limited where a longer dose of the precursor, or of a co-reactant with Al or Zn, was found to raise the deposit steeply, to several layers. All four functionals put every checked deposition from a halide, a carbonyl or RuO4 too far uphill, by about half of its enthalpy's mean size, so a lack of growth, or etching, may be false even where they agree. This model missed our pass mark against published processes (70% of each outcome right, and temperatures within 50 K, better than guessing their median and 75% in order). So did an earlier version, whose cases guided its changes. It ran at its own doses, on flat faces, and is fitted to no case, but wasn't built blind to any. Growth counted, self-limited or not, at any temperature that the paper tried, unless one foreign solid stayed favoured. The figures are rev-vdW-DF2's. Its new cases are too few for a pass. Of 6 processes that grew the metal, it grew it in 3, but all of those are just old cases with one more dose. In 6 that grew an oxide or a nitride, it grew no metal, but nothing else either. For 7 precursors, its temperatures of decomposition were a mean 219 K from the published ones (42% of the absolute temperature; +162 K with its sign), or 120 K (23%; +40 K) if their carbon can become graphite, against 85 K for guessing their median. Many of the published ones are only upper bounds, and one is disputed. On the old cases, which are no test of the changes, it grew the metal in 19 of the 24 that did (RPBE in 4, and rev-vdW-DF2 in 2 if every adsorbate crowds every other), and wrongly in 3 of the 11 that didn't. It was off by 78 K (16%; +58 K) in 18 lowest reported temperatures of growth, against 47 K for guessing, and by 267 K (50%; +255 K) in 8 of decomposition, or 126 K (24%; +37 K) with graphite, against 86 K. Temperatures outside 50 to 650 °C count as those ends, and without graphite 9 of the 15 precursors didn't decompose below 650 °C. Most of the processes that grew the metal burn the ligands of Ru, Rh or Ir, and none confirms the model's growth from a chloride, or of a silicide or an aluminide. The model also missed our pass mark on published processes for Co, Cu, Ni, Pt, W and four nitrides, with no silicide or aluminide among them. They were listed beforehand, but the model was then changed after runs on closely related cycles, and a few weren't calculated. In rev-vdW-DF2 it grew the metal in 13 of 15 that did (7 if every adsorbate crowds every other, and 4 in RPBE), though two of those were only a Cu precursor's own decomposition. The count stayed at 13 until more of nitrogen's steps were added, which made it 14, but that came after these results had been seen, so the gain is no test. It grew the metal in just 2 of 12 more that had been set aside as poorer tests. It grew a conducting nitride in 2 of 10 that did, and only from 450 °C. Of 28 that gave an oxide, another nitride or nothing, it wrongly grew the conductor in 11 (4 with that crowding), and nothing in 14. With O₂ or O₃ as the only co-reactant, all 12 processes of Co, Cu, Ni and W really gave oxides, but it gave the metal in 7. It was off by a mean 122 K (23% of the absolute temperature; +89 K with its sign) in 11 lowest reported temperatures of growth, most of all on the nitrides, against 79 K for guessing their median. In 11 temperatures of decomposition, many only bounds and none on Cu or Ni, it was off by 264 K (51%; +264 K), or 135 K (26%; +84 K) with graphite, against 66 K. Those figures count as 650 °C the 2 that didn't grow below that, and the 7 that didn't decompose (1 with graphite)."], "members": [{"member": "Ni(CH2CHCH2)2", "note": "Any metal from the precursor by itself grows at this compound face's rates, though it would soon cover the face, so such growth may be false. The precursor's carbon has no sink in the model's main runs, so any that stays shuts the face, and limits the growth by assumption. A lack of deposition by the precursor alone, or a window's upper end, is therefore no sign that it's stable. In the other limit, if its carbon can also become graphite with no barrier, which may be too easy, the precursor alone first goes on depositing at 250 °C in rev-vdW-DF2. Only bare C atoms and chains become graphite, so any other fragments can jam the face, and delay that by over 100 K. At 225 °C in RPBE, where no growth is given, Ni starts to deposit within 200 more cycles, though perhaps not as the pure film. A functional was run so long at one temperature at most, so growth may start late at others too. Near or below the simulated amounts of Ni* and CH2CHCH2*, DFT's layers rebuild the face or react, so their saturation is unsure, and a real face may go on reacting.", "rev-vdW-DF2": 0.0, "r²SCAN+rVV10": 0.0, "optB88-vdW": 0.0, "RPBE": 0.0}, {"member": "Ni(CH2CHCH2)Cp", "note": "Any metal from the precursor by itself grows at this compound face's rates, though it would soon cover the face, so such growth may be false. The precursor's carbon has no sink in the model's main runs, so any that stays shuts the face, and limits the growth by assumption. A lack of deposition by the precursor alone, or a window's upper end, is therefore no sign that it's stable. In the other limit, if its carbon can also become graphite with no barrier, which may be too easy, the precursor alone first goes on depositing at 550 °C in rev-vdW-DF2. Only bare C atoms and chains become graphite, so any other fragments can jam the face, and delay that by over 100 K. At 200 °C in rev-vdW-DF2; 200 °C in r²SCAN+rVV10, where no growth is given, Ni starts to deposit within 200 more cycles, though perhaps not as the pure film. A functional was run so long at one temperature at most, so growth may start late at others too. In rev-vdW-DF2 at 350 °C a dose converts or removes nearly all of the main solid in the one layer within reach, so with a deeper reach it might go on.", "rev-vdW-DF2": 0.0, "r²SCAN+rVV10": 75.0, "optB88-vdW": 0.0, "RPBE": 0.0}, {"member": "Ni(CO)4", "note": "With shared crowding, 25 K. Any metal from the precursor by itself grows at this compound face's rates, though it would soon cover the face, so such growth may be false. The precursor's carbon has no sink in the model's main runs, so any that stays shuts the face, and limits the growth by assumption. A lack of deposition by the precursor alone, or a window's upper end, is therefore no sign that it's stable. In the other limit, if its carbon can also become graphite with no barrier, which may be too easy, the precursor alone first goes on depositing at 275 °C in rev-vdW-DF2. Only bare C atoms and chains become graphite, so any other fragments can jam the face, and delay that by over 100 K. Near or below the simulated amounts of Ni*, DFT's layers rebuild the face or react, so their saturation is unsure, and a real face may go on reacting.", "rev-vdW-DF2": 0.0, "r²SCAN+rVV10": 0.0, "optB88-vdW": 0.0, "RPBE": 0.0}, {"member": "Ni(EtCp)2", "note": "Any metal from the precursor by itself grows at this compound face's rates, though it would soon cover the face, so such growth may be false. The precursor's carbon has no sink in the model's main runs, so any that stays shuts the face, and limits the growth by assumption. A lack of deposition by the precursor alone, or a window's upper end, is therefore no sign that it's stable. In the other limit, if its carbon can also become graphite with no barrier, which may be too easy, the precursor alone first goes on depositing at 150 °C in rev-vdW-DF2. Only bare C atoms and chains become graphite, so any other fragments can jam the face, and delay that by over 100 K. Growth counts as self-limited at 500 to 625 °C in r²SCAN+rVV10, though it's unlimited at a lower temperature. Only thresholds tell the two apart, so it may still rise in step with the dose. At 100 °C in optB88-vdW, where no growth is given, Ni starts to deposit within 200 more cycles, though perhaps not as the pure film. A functional was run so long at one temperature at most, so growth may start late at others too. Near or below the simulated amounts of Ni*, DFT's layers rebuild the face or react, so their saturation is unsure, and a real face may go on reacting.", "rev-vdW-DF2": 0.0, "r²SCAN+rVV10": 0.0, "optB88-vdW": 0.0, "RPBE": 0.0}, {"member": "Ni(Me-amd)2", "note": "Any metal from the precursor by itself grows at this compound face's rates, though it would soon cover the face, so such growth may be false. As the precursor lands, a ligand already lets go of much of its hold on the metal, so its binding includes that, and its first barriers aren't those of the whole molecule. Whether a search finds such a form is partly chance, and can make similar precursors' binding differ by over 2 eV. The precursor's carbon has no sink in the model's main runs, so any that stays shuts the face, and limits the growth by assumption. A lack of deposition by the precursor alone, or a window's upper end, is therefore no sign that it's stable. In the other limit, if its carbon can also become graphite with no barrier, which may be too easy, the precursor alone first goes on depositing at 325 °C in rev-vdW-DF2. Only bare C atoms and chains become graphite, so any other fragments can jam the face, and delay that by over 100 K. In rev-vdW-DF2 at 400 °C a dose converts or removes nearly all of the main solid in the one layer within reach, so with a deeper reach it might go on. Near or below the simulated amounts of Ni*, DFT's layers rebuild the face or react, so their saturation is unsure, and a real face may go on reacting.", "rev-vdW-DF2": 0.0, "r²SCAN+rVV10": 0.0, "optB88-vdW": 0.0, "RPBE": 0.0}, {"member": "Ni(PF3)4", "rev-vdW-DF2": 0.0, "r²SCAN+rVV10": 0.0, "optB88-vdW": 0.0, "RPBE": 0.0}, {"member": "Ni(acac)2", "note": "The precursor's carbon has no sink in the model's main runs, so any that stays shuts the face, and limits the growth by assumption. A lack of deposition by the precursor alone, or a window's upper end, is therefore no sign that it's stable. In the other limit, if its carbon can also become graphite with no barrier, which may be too easy, the precursor alone still stops up to 650 °C in rev-vdW-DF2. Other residues, or fragments that don't reach bare C, can still shut the face, so that is no sign of stability either. Near or below the simulated amounts of O*, DFT's layers rebuild the face or react, so their saturation is unsure, and a real face may go on reacting.", "rev-vdW-DF2": 0.0, "r²SCAN+rVV10": 0.0, "optB88-vdW": 0.0, "RPBE": 0.0}, {"member": "Ni(dmap)2", "note": "Any metal from the precursor by itself grows at this compound face's rates, though it would soon cover the face, so such growth may be false. The precursor's carbon has no sink in the model's main runs, so any that stays shuts the face, and limits the growth by assumption. A lack of deposition by the precursor alone, or a window's upper end, is therefore no sign that it's stable. In the other limit, if its carbon can also become graphite with no barrier, which may be too easy, the precursor alone still stops up to 650 °C in rev-vdW-DF2. Other residues, or fragments that don't reach bare C, can still shut the face, so that is no sign of stability either. At 225 °C in optB88-vdW the cycles don't settle, but swing, and their mean is given. Such swings need the model's uniform layer, and may not be real. Near or below the simulated amounts of O*, DFT's layers rebuild the face or react, so their saturation is unsure, and a real face may go on reacting.", "rev-vdW-DF2": 0.0, "r²SCAN+rVV10": 0.0, "optB88-vdW": 0.0, "RPBE": 0.0}, {"member": "Ni(iPr-amd)2", "note": "Any metal from the precursor by itself grows at this compound face's rates, though it would soon cover the face, so such growth may be false. As the precursor lands, a ligand already lets go of much of its hold on the metal, so its binding includes that, and its first barriers aren't those of the whole molecule. Whether a search finds such a form is partly chance, and can make similar precursors' binding differ by over 2 eV. The precursor's carbon has no sink in the model's main runs, so any that stays shuts the face, and limits the growth by assumption. A lack of deposition by the precursor alone, or a window's upper end, is therefore no sign that it's stable. Only bare C atoms and chains become graphite, so any other fragments can jam the face, and delay that by over 100 K.", "rev-vdW-DF2": 0.0, "r²SCAN+rVV10": 0.0, "optB88-vdW": 0.0, "RPBE": 0.0}, {"member": "Ni(iPr-dad)2", "note": "Any metal from the precursor by itself grows at this compound face's rates, though it would soon cover the face, so such growth may be false. The precursor's carbon has no sink in the model's main runs, so any that stays shuts the face, and limits the growth by assumption. A lack of deposition by the precursor alone, or a window's upper end, is therefore no sign that it's stable. In the other limit, if its carbon can also become graphite with no barrier, which may be too easy, the precursor alone first goes on depositing at 400 °C in rev-vdW-DF2. Only bare C atoms and chains become graphite, so any other fragments can jam the face, and delay that by over 100 K.", "rev-vdW-DF2": 0.0, "r²SCAN+rVV10": 0.0, "optB88-vdW": 0.0, "RPBE": 0.0}, {"member": "Ni(tmeda)Cl2", "note": "Any metal from the precursor by itself grows at this compound face's rates, though it would soon cover the face, so such growth may be false. The precursor's carbon has no sink in the model's main runs, so any that stays shuts the face, and limits the growth by assumption. A lack of deposition by the precursor alone, or a window's upper end, is therefore no sign that it's stable. In the other limit, if its carbon can also become graphite with no barrier, which may be too easy, the precursor alone first goes on depositing at 575 °C in rev-vdW-DF2. Only bare C atoms and chains become graphite, so any other fragments can jam the face, and delay that by over 100 K. Each functional takes free Ni(tmeda)Cl2 at its own lowest spin, with 0 unpaired electrons in rev-vdW-DF2, but 2 in r²SCAN+rVV10 and 2 in RPBE. On the face they all began from rev-vdW-DF2's spin, so one that favours another may bind it too weakly, by up to several tenths of an eV. Near or below the simulated amounts of Ni* and Cl*, DFT's layers rebuild the face or react, so their saturation is unsure, and a real face may go on reacting.", "rev-vdW-DF2": 0.0, "r²SCAN+rVV10": 50.0, "optB88-vdW": 0.0, "RPBE": 0.0}, {"member": "NiCl2", "note": "For this halide the functionals may err downhill. rev-vdW-DF2's enthalpy of NiCl2(g) → Ni(s) + Cl2(g) at 25 °C is 0.29 eV, 63% under CCSD(T)'s 0.78 (which uses the metal's measured sublimation), and optB88-vdW's is near it. So their growth, above all by the precursor alone, may be false or begin too cold. Any metal from the precursor by itself grows at this compound face's rates, though it would soon cover the face, so such growth may be false. In rev-vdW-DF2 NiCl2's dose is over 10,000 times its vapour pressure at 50 to 275 °C, so it would probably just condense there. The model doesn't let it, so any growth there may be false. In rev-vdW-DF2 at 325 to 400 °C a dose converts or removes nearly all of the main solid in the one layer within reach, so with a deeper reach it might go on. Near or below the simulated amounts of Ni* and Cl*, DFT's layers rebuild the face or react, so their saturation is unsure, and a real face may go on reacting.", "rev-vdW-DF2": 0.0, "r²SCAN+rVV10": 25.0, "optB88-vdW": 0.0, "RPBE": 0.0}, {"member": "NiCp(NO)", "note": "Any metal from the precursor by itself grows at this compound face's rates, though it would soon cover the face, so such growth may be false. The precursor's carbon has no sink in the model's main runs, so any that stays shuts the face, and limits the growth by assumption. A lack of deposition by the precursor alone, or a window's upper end, is therefore no sign that it's stable. In the other limit, if its carbon can also become graphite with no barrier, which may be too easy, the precursor alone still stops up to 650 °C in rev-vdW-DF2. Other residues, or fragments that don't reach bare C, can still shut the face, so that is no sign of stability either. At 350 °C in r²SCAN+rVV10 the cycles don't settle, but swing, and their mean is given. Such swings need the model's uniform layer, and may not be real. Near or below the simulated amounts of N* and O*, DFT's layers rebuild the face or react, so their saturation is unsure, and a real face may go on reacting.", "rev-vdW-DF2": 0.0, "r²SCAN+rVV10": 0.0, "optB88-vdW": 0.0, "RPBE": 0.0}, {"member": "NiCp2", "note": "Any metal from the precursor by itself grows at this compound face's rates, though it would soon cover the face, so such growth may be false. The precursor's carbon has no sink in the model's main runs, so any that stays shuts the face, and limits the growth by assumption. A lack of deposition by the precursor alone, or a window's upper end, is therefore no sign that it's stable. In the other limit, if its carbon can also become graphite with no barrier, which may be too easy, the precursor alone first goes on depositing at 625 °C in rev-vdW-DF2. Only bare C atoms and chains become graphite, so any other fragments can jam the face, and delay that by over 100 K. In rev-vdW-DF2 at 400 °C a dose converts or removes nearly all of the main solid in the one layer within reach, so with a deeper reach it might go on.", "rev-vdW-DF2": 0.0, "r²SCAN+rVV10": 100.0, "optB88-vdW": 0.0, "RPBE": 0.0}], "agreement": {"margin": 25.0, "all methods but RPBE": {"on_each_member's_sign": {"agree": 0, "disagree": 0, "too_close_to_tell": 14}, "on_each_pair's_order": {"agree": 0, "disagree": 0, "too_close_to_tell": 91}}, "all methods": {"on_each_member's_sign": {"agree": 0, "disagree": 0, "too_close_to_tell": 14}, "on_each_pair's_order": {"agree": 0, "disagree": 0, "too_close_to_tell": 91}}, "r²SCAN+rVV10 against rev-vdW-DF2": {"on_each_member's_sign": {"agree": 0, "disagree": 0, "too_close_to_tell": 14}, "on_each_pair's_order": {"agree": 0, "disagree": 0, "too_close_to_tell": 91}, "mean_difference": 17.9, "mean_absolute_difference_as_percent_of_the_mean_size": null, "mean_absolute_difference_in_changes_between_members_as_percent_of_their_mean_size": null}, "optB88-vdW against rev-vdW-DF2": {"on_each_member's_sign": {"agree": 0, "disagree": 0, "too_close_to_tell": 14}, "on_each_pair's_order": {"agree": 0, "disagree": 0, "too_close_to_tell": 91}, "mean_difference": 0.0, "mean_absolute_difference_as_percent_of_the_mean_size": null, "mean_absolute_difference_in_changes_between_members_as_percent_of_their_mean_size": null}, "RPBE against rev-vdW-DF2": {"on_each_member's_sign": {"agree": 0, "disagree": 0, "too_close_to_tell": 14}, "on_each_pair's_order": {"agree": 0, "disagree": 0, "too_close_to_tell": 91}, "mean_difference": 0.0, "mean_absolute_difference_as_percent_of_the_mean_size": null, "mean_absolute_difference_in_changes_between_members_as_percent_of_their_mean_size": null}}}]}